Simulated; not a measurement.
{"material": "amorphous Al₄₆Si₄₅Ti₉ oxide", "family": "silicate, aluminate and oxynitride glasses", "design": {"Al": 46, "Mg": 0, "Sr": 0, "La": 0, "Y": 0, "Sc": 0, "Ta": 0, "Ti": 9, "nitrogen": 0}, "nominal_atomic_percent": {"Al": 16.61, "Si": 16.25, "Ti": 3.25, "O": 63.9}, "method": "One small cell of this glass, which a learned potential quenched from the melt. r²SCAN in the DFT code relaxed the atoms without spin, in a cell whose volume the potential had set, and HSE06 was run on the result. A gap lies between a cell's highest filled and lowest empty levels at Γ, so tail and defect states count. The formation energy is from the elements' crystals and O₂ and N₂ molecules, with no correction. The quench is many orders of magnitude faster than any real melt's, and the glass has no hydrogen or pores, so a deposited film may be denser or lighter. This composition may crystallise or unmix when it is really melted.", "check_against_measurements": "None of these values has been checked against measurements.", "atoms_in_the_cell": {"Al": 14, "O": 53, "Si": 13, "Ti": 3}, "shows_crystalline_order": false, "formation_energy_ev_per_atom": -3.02, "r2scan_gap_ev": 2.899, "hse06_gap_ev": 4.326, "relaxation": {"converged": true, "steps": 5, "energy_change_ev": -0.104, "largest_force_left_ev_per_angstrom": 0.067}, "structure_from_the_learned_potential": {"cubic_cell_side_angstrom": 10.386, "positions_angstrom": {"Al": [[0.205, 2.749, 9.982], [7.747, 5.744, 7.37], [3.312, 6.339, 1.138], [4.433, 10.367, 2.125], [1.966, 1.026, 5.431], [5.71, 6.4, 9.247], [1.173, 1.262, 2.627], [2.023, 0.713, 8.303], [1.806, 9.567, 0.95], [9.907, 0.589, 5.808], [2.273, 3.42, 7.455], [1.279, 3.909, 4.838], [7.177, 1.388, 3.164], [6.458, 4.384, 3.507]], "O": [[5.907, 5.801, 7.533], [5.492, 2.351, 10.046], [5.887, 2.528, 7.449], [9.92, 3.908, 4.75], [7.071, 0.14, 4.326], [2.097, 5.068, 1.354], [7.577, 5.637, 3.346], [5.929, 0.1, 8.774], [1.812, 2.981, 3.281], [4.939, 9.389, 3.385], [2.464, 7.925, 0.622], [9.747, 4.237, 10.256], [9.221, 7.528, 4.174], [6.728, 8.005, 9.935], [5.577, 1.415, 2.197], [2.219, 2.699, 5.822], [6.034, 3.886, 1.904], [8.856, 1.909, 6.059], [2.283, 5.288, 4.491], [5.309, 9.415, 6.032], [2.668, 0.259, 2.086], [3.63, 2.921, 1.374], [7.461, 5.515, 9.26], [3.651, 1.407, 8.238], [9.619, 5.778, 8.187], [0.589, 0.887, 4.297], [4.626, 8.039, 8.877], [1.832, 9.903, 9.606], [4.5, 5.921, 10.34], [2.92, 9.258, 7.472], [8.414, 1.172, 1.996], [8.631, 9.502, 0.216], [3.813, 4.214, 7.447], [0.362, 7.179, 6.263], [7.424, 2.949, 4.095], [7.709, 4.321, 6.314], [4.763, 9.683, 0.56], [0.989, 0.623, 6.862], [3.568, 7.533, 5.561], [9.544, 1.4, 9.976], [5.207, 4.693, 4.804], [4.024, 6.577, 2.727], [8.149, 7.209, 6.621], [1.429, 2.499, 8.723], [1.185, 4.7, 6.883], [3.068, 10.202, 5.068], [1.103, 2.488, 1.115], [7.629, 7.936, 2.06], [9.316, 9.426, 5.995], [1.699, 6.797, 8.484], [6.628, 7.829, 4.444], [9.172, 6.907, 0.2], [0.295, 10.353, 1.579]], "Si": [[0.672, 6.115, 7.411], [5.208, 2.733, 1.198], [9.254, 0.464, 0.839], [5.534, 9.194, 9.648], [3.711, 9.087, 6.03], [6.025, 9.337, 4.552], [2.203, 3.547, 1.771], [8.568, 3.295, 5.336], [7.779, 7.198, 3.509], [9.034, 5.535, 9.731], [9.333, 7.866, 5.779], [8.08, 8.053, 0.546], [5.217, 1.593, 8.606]], "Ti": [[2.705, 8.192, 9.025], [5.406, 4.173, 6.724], [3.811, 6.116, 4.419]]}}, "structure_relaxed_by_dft": {"cubic_cell_side_angstrom": 10.386, "positions_angstrom": {"Al": [[0.205, 2.742, 9.981], [7.739, 5.728, 7.361], [3.324, 6.325, 1.153], [4.457, 10.35, 2.126], [1.939, 1.05, 5.438], [5.717, 6.371, 9.256], [1.185, 1.245, 2.63], [2.029, 0.718, 8.313], [1.823, 9.547, 0.955], [9.885, 0.583, 5.831], [2.253, 3.446, 7.444], [1.284, 3.921, 4.796], [7.185, 1.385, 3.172], [6.444, 4.387, 3.503]], "O": [[5.893, 5.782, 7.538], [5.51, 2.338, 10.047], [5.874, 2.538, 7.445], [9.927, 3.916, 4.738], [7.077, 0.133, 4.328], [2.105, 5.05, 1.361], [7.551, 5.652, 3.363], [5.946, 0.095, 8.748], [1.839, 2.946, 3.273], [4.92, 9.38, 3.408], [2.485, 7.915, 0.612], [9.752, 4.235, 10.239], [9.186, 7.548, 4.175], [6.735, 7.986, 9.934], [5.58, 1.41, 2.209], [2.201, 2.726, 5.816], [6.021, 3.897, 1.895], [8.856, 1.918, 6.065], [2.286, 5.293, 4.443], [5.286, 9.44, 6.044], [2.687, 0.24, 2.081], [3.635, 2.906, 1.351], [7.477, 5.5, 9.245], [3.66, 1.402, 8.254], [9.642, 5.823, 8.202], [0.574, 0.898, 4.301], [4.646, 8.039, 8.871], [1.859, 9.892, 9.611], [4.507, 5.897, 10.353], [2.914, 9.289, 7.478], [8.43, 1.16, 2.003], [8.633, 9.484, 0.233], [3.805, 4.232, 7.418], [0.339, 7.2, 6.248], [7.428, 2.958, 4.084], [7.717, 4.322, 6.297], [4.821, 9.671, 0.563], [0.986, 0.629, 6.871], [3.535, 7.56, 5.552], [9.573, 1.367, 9.976], [5.188, 4.681, 4.8], [4.054, 6.55, 2.739], [8.122, 7.201, 6.622], [1.421, 2.509, 8.71], [1.185, 4.736, 6.897], [3.045, 10.233, 5.082], [1.107, 2.471, 1.111], [7.597, 7.949, 2.079], [9.282, 9.425, 6.009], [1.733, 6.832, 8.456], [6.604, 7.834, 4.48], [9.148, 6.884, 0.237], [0.307, 10.327, 1.585]], "Si": [[0.675, 6.16, 7.403], [5.219, 2.721, 1.2], [9.265, 0.446, 0.846], [5.562, 9.192, 9.633], [3.693, 9.101, 6.013], [6.013, 9.343, 4.577], [2.21, 3.528, 1.766], [8.57, 3.297, 5.332], [7.745, 7.208, 3.529], [9.042, 5.537, 9.725], [9.299, 7.87, 5.774], [8.069, 8.042, 0.573], [5.231, 1.592, 8.604]], "Ti": [[2.743, 8.209, 8.994], [5.388, 4.173, 6.713], [3.806, 6.129, 4.423]]}}, "run_times": ["a learned potential's quench at 7 K/ps in LAMMPS, 4 melts to a run, 4 runs (399 atoms): 3,368 to 3,436 s each on 4 vCPUs (AMD EPYC).", "a learned potential's quench of 6 small cells in LAMMPS (83 atoms): 184 s on 4 vCPUs (AMD EPYC).", "r²SCAN relaxation, 6 runs (78 to 83 atoms): 31 to 78 s each on 16 vCPUs (AMD EPYC, Intel Xeon).", "r²SCAN single point, 6 runs (78 to 83 atoms): 6 to 14 s each on 16 vCPUs (AMD EPYC, Intel Xeon).", "HSE06 single point, 6 runs (78 to 83 atoms): 13 to 36 s each on 16 vCPUs (AMD EPYC, Intel Xeon)."]}